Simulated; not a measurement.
{"material": "F-43m GaP(110) on F-43m ZrCoBi(110)", "family": "junctions of semiconductors and insulators", "design": {"substrate": "ZrCoBi", "film": "GaP", "fit": 1}, "method": "One abrupt interface between two stoichiometric slabs in vacuum, at 0 K, with the film strained to the substrate. Indices are on the axes of each space group's standard setting. Each crystal was relaxed beforehand in r²SCAN+rVV10 in VASP. The learned potential PET-MAD ranked its faces and endings, and with D3 chose the arrangement, and but for magnetic metals and some other magnets set the film's thinning and inner displacements and each slab's far face, which DFT holds as they are. r²SCAN+rVV10 in our DFT code (PAW, 480 eV, dipole correction) relaxed up to 6 Å on each side of the interface, and the same atoms of each slab alone, for up to three pairs of endings. The values are those of the pair with the highest work of separation less the cost of its two cuts, which is the potential's less what the bare slabs gain in DFT. Band edges are those of the unstrained bulk crystals in HSE06, plus any spin–orbit shift from r²SCAN in VASP, lined up by the atoms' potentials in each slab's middle, and followed to the interface along any field there.", "check_against_measurements": {"summary": "The valence offsets were compared with published measurements on 103 pairs, whatever face was measured, and the conduction offsets on 40, many of them derived from measured gaps. They were 0.91 and 0.93 eV off (root mean square). Half of the valence offsets were within 0.38 eV, but 19 missed by over 1 eV, and the worst by 3.9 eV. Sorted afterwards, those with a face that is said to be made neutral by a partly filled plane, or with a warning of a field, did no better than predicting no change, and those with a gap of over 6 eV were about 1.2 eV off. The work and the dipole are unchecked. About a fifth of the library was added after this comparison: most of its magnets, ordered alloys and semimetals, every crystal of over 24 atoms, and those with Pr, Nd or a noble gas.", "properties": {"valence offset": {"bar": "missed, with a mean error in a change of 0.92 eV, against a bar of 0.35 and 1.76 for predicting no change", "least_change_taken_as_resolved": "0.95 eV"}, "conduction offset": {"bar": "missed, with a mean error in a change of 0.70 eV, against a bar of 0.35 and 1.42 for predicting no change", "least_change_taken_as_resolved": "0.95 eV"}}}, "known_limit": "Our DFT code often warns that a k-mesh, which is shifted off Γ, lacks the crystal's symmetry. For 107 bulk crystals with that warning, the HSE06 gaps were within 0.1 eV of VASP's. Its effect on the slabs is untested.", "warnings": ["Nothing tests how far the two crystals would react in time, or whether this interface could be grown. Other faces, endings or oxygen contents can give very different values."], "caution": "Some of these results are doubtful; see the notes after them.", "substrate": {"formula": "ZrCoBi", "space_group": "F-43m", "lattice_lengths_A": [6.167, 6.167, 6.167], "face": "(110)", "cells_in_the_ending": 1, "outer_planes_before_relaxing": "ZrCoBi, ZrCoBi at 2.2 Å", "on_the_relaxed_bare_face": "each element's outermost atom lies at a depth of 0.0 Å for Bi, 0.4 Å for Zr and 0.5 Å for Co", "hse06_gap_eV": 1.3, "r2scan_rvv10_gap_without_spin_orbit_coupling_eV": 1.14, "spin_orbit_coupling_included": true, "bare_ionisation_energy_eV": 4.5, "bare_electron_affinity_eV": 3.21}, "film": {"formula": "GaP", "space_group": "F-43m", "lattice_lengths_A": [5.434, 5.434, 5.434], "face": "(110)", "cells_in_the_ending": 1, "outer_planes_before_relaxing": "GaP, GaP at 1.9 Å", "on_the_relaxed_bare_face": "each element's outermost atom lies at a depth of 0.0 Å for P and 0.6 Å for Ga", "note": "The lattice lengths are the unstrained crystal's, and the bare levels the strained film's.", "hse06_gap_eV": 2.21, "r2scan_rvv10_gap_without_spin_orbit_coupling_eV": 1.79, "spin_orbit_coupling_included": true, "bare_ionisation_energy_eV": 5.69, "bare_electron_affinity_eV": 3.48}, "fit": "4 cells of GaP(110) on 3 of ZrCoBi(110), with [1-10] along [1-1-2], in 80.7 Å² and 179 atoms; the film is strained by −1.7% and −1.7% in the plane and +1.1% along its normal", "values": {"valence_offset_eV": -0.21, "conduction_offset_eV": 0.7, "work_of_separation_J_per_m2": 1.63, "shortest_distance_across_A": 2.24, "interface_dipole_eV": 0.98, "alignment": "straddling (type I), with the lower conduction edge in ZrCoBi and the higher valence edge in ZrCoBi"}, "standard_errors": {}, "definitions": {"valence_offset_eV": "The film's valence edge less the substrate's.", "conduction_offset_eV": "The film's conduction edge less the substrate's.", "work_of_separation_J_per_m2": "The energy to part the interface into two relaxed slabs, with the film still strained.", "shortest_distance_across_A": "The shortest distance between an atom of the substrate and one of the film.", "interface_dipole_eV": "How far joining raises the film's levels against the substrate's, from where a common vacuum level puts them."}, "search": ["the learned potential PET-MAD, with D3's dispersion, relaxed 32 placings, and has a work of separation of 1.64 J/m² for this one", "ZrCoBi ends, before relaxing and in one cell of its face, in ZrCoBi, ZrCoBi at 2.2 Å", "GaP ends, before relaxing and in one cell of its face, in GaP, GaP at 1.9 Å"], "other_endings": [], "bonding": "shortest distance across 2.24 Å (P–Co, the film's atom first); contacts within 1.17 times their covalent radii and 0.7 Å of both atoms' shortest: P–Co 2.5 per nm² at 2.24–2.36 Å, Ga–Co 2.5 per nm² at 2.35–2.40 Å, P–Zr 5.0 per nm² at 2.58–2.88 Å, P–Bi 1.2 per nm² at 2.84 Å, Ga–Zr 3.7 per nm² at 2.94–2.97 Å, Ga–Bi 5.0 per nm² at 2.97–3.02 Å", "structure": {"cell_A": [[4.361, 6.167, 0.0], [-8.722, 6.167, 0.0], [0.0, 0.0, 56.0]], "symbols": "Zr Co Bi Zr Co Bi Zr Co Bi Zr Co Bi Zr Co Bi Zr Co Bi Zr Co Bi Zr Co Bi Zr Co Bi Zr Co Bi Zr Co Bi Zr Co Bi Zr Co Bi Zr Co Bi Zr Co Bi Zr Co Bi Zr Co Bi Zr Co Bi Zr Co Bi Zr Co Bi Zr Co Bi Zr Co Bi Zr Co Bi Zr Co Bi Zr Co Bi Zr Co Bi Zr Co Bi Zr Co Bi Zr Co Bi Zr Co Bi Zr Co Bi Zr Co Bi Zr Co Bi Ga P Ga P Ga P Ga P Ga P Ga P Ga P Ga P Ga P Ga P Ga P Ga P Ga P Ga P Ga P Ga P Ga P Ga P Ga P Ga P Ga P Ga P Ga P Ga P Ga P Ga P Ga P Ga P Ga P Ga P Ga P Ga P Ga P Ga P Ga P Ga P Ga P Ga P Ga P Ga P", "substrate_atoms": 99, "positions_from_the_learned_potential_A": [[-4.36, 6.14, 7.41], [-2.18, 10.78, 7.47], [-4.36, 9.21, 7.04], [-2.18, 9.27, 9.36], [-4.36, 7.67, 9.41], [-6.54, 6.2, 9.51], [-4.36, 6.15, 11.64], [-2.18, 10.79, 11.64], [-4.36, 9.24, 11.59], [-2.18, 9.25, 13.79], [-4.36, 7.71, 13.79], [-2.18, 6.17, 13.79], [-4.36, 12.33, 15.97], [-6.54, 4.63, 15.97], [-4.36, 9.25, 15.97], [-2.18, 9.25, 18.15], [-4.36, 7.71, 18.15], [-2.18, 6.17, 18.15], [-4.36, 6.17, 20.33], [-2.18, 10.79, 20.33], [-4.36, 9.25, 20.33], [-2.18, 9.25, 22.51], [-4.36, 7.71, 22.51], [-2.18, 6.17, 22.51], [-4.4, 6.19, 24.7], [-6.53, 4.66, 24.74], [-4.31, 9.27, 24.67], [-2.17, 9.27, 26.97], [-4.33, 7.75, 26.87], [-2.18, 6.19, 26.76], [-3.93, 6.32, 29.29], [-6.63, 4.78, 29.28], [-4.56, 9.37, 28.99], [-4.36, 12.3, 7.41], [2.18, 4.61, 7.47], [-0.0, 3.04, 7.04], [2.18, 3.11, 9.36], [-0.0, 1.5, 9.41], [2.18, 6.2, 9.51], [-4.36, 12.32, 11.64], [2.18, 4.62, 11.64], [-0.0, 3.07, 11.59], [-6.54, 9.25, 13.79], [0.0, 1.54, 13.79], [-6.54, 6.17, 13.79], [-0.0, 6.17, 15.97], [2.18, 4.63, 15.97], [0.0, 3.08, 15.97], [-6.54, 9.25, 18.15], [0.0, 1.54, 18.15], [-6.54, 6.17, 18.15], [0.0, 0.0, 20.33], [2.18, 4.63, 20.33], [-0.0, 3.08, 20.33], [-6.54, 9.25, 22.51], [0.0, 1.54, 22.51], [-6.54, 6.17, 22.51], [-8.68, 6.17, 24.72], [2.19, 4.61, 24.66], [-0.02, 3.08, 24.66], [-6.5, 9.22, 26.71], [0.0, 1.46, 26.82], [-6.48, 6.16, 27.06], [-0.19, 0.14, 29.21], [2.09, 4.8, 29.04], [0.03, 3.22, 28.68], [-0.0, 6.14, 7.41], [-2.18, 4.61, 7.47], [-0.0, 9.21, 7.04], [-2.18, 3.11, 9.36], [-0.0, 7.67, 9.41], [-2.18, 6.2, 9.51], [0.0, 6.15, 11.64], [-2.18, 4.62, 11.64], [-0.0, 9.24, 11.59], [-2.18, 3.08, 13.79], [0.0, 7.71, 13.79], [2.18, 6.17, 13.79], [-4.36, 6.17, 15.97], [-2.18, 4.63, 15.97], [0.0, 9.25, 15.97], [-2.18, 3.08, 18.15], [-0.0, 7.71, 18.15], [2.18, 6.17, 18.15], [0.0, 6.17, 20.33], [-2.18, 4.63, 20.33], [0.0, 9.25, 20.33], [-2.18, 3.08, 22.51], [-0.0, 7.71, 22.51], [2.18, 6.17, 22.51], [0.01, 6.17, 24.65], [-2.2, 4.62, 24.64], [-0.05, 9.27, 24.67], [-2.25, 3.08, 26.77], [-0.02, 7.75, 26.84], [2.15, 6.17, 26.83], [-0.09, 6.26, 29.02], [-2.13, 4.72, 28.91], [-4.25, 3.14, 29.12], [2.57, 4.18, 48.34], [-6.3, 8.15, 48.96], [-5.37, 7.49, 46.88], [1.19, 5.16, 46.77], [2.28, 4.4, 44.83], [-6.42, 8.23, 44.88], [-5.37, 7.49, 42.92], [1.19, 5.16, 42.92], [2.26, 4.4, 40.98], [-6.45, 8.25, 40.98], [-5.37, 7.49, 39.04], [1.19, 5.16, 39.04], [2.26, 4.4, 37.09], [-6.45, 8.25, 37.09], [-5.37, 7.52, 35.18], [1.17, 5.2, 35.14], [2.2, 4.55, 33.15], [-6.5, 8.39, 33.28], [-5.17, 7.6, 31.64], [1.26, 5.24, 31.07], [-1.79, 7.27, 48.34], [-1.94, 5.06, 48.96], [-1.01, 4.41, 46.88], [-3.17, 8.25, 46.77], [-2.09, 7.48, 44.83], [-2.06, 5.15, 44.88], [-1.01, 4.4, 42.92], [-3.17, 8.25, 42.92], [-2.1, 7.49, 40.98], [-2.08, 5.16, 40.98], [-1.01, 4.4, 39.04], [-3.17, 8.25, 39.04], [-2.1, 7.49, 37.09], [-2.08, 5.16, 37.09], [-1.0, 4.35, 35.18], [-3.16, 8.24, 35.17], [-2.01, 7.34, 33.36], [-2.08, 5.04, 33.25], [-1.25, 4.5, 31.12], [-2.9, 7.95, 31.35], [0.39, 1.1, 48.34], [-4.12, 11.23, 48.96], [-3.19, 10.58, 46.88], [-0.99, 2.08, 46.77], [0.1, 1.31, 44.83], [-4.24, 11.32, 44.88], [-3.19, 10.57, 42.92], [-0.99, 2.08, 42.92], [0.08, 1.32, 40.98], [-4.26, 11.33, 40.98], [-3.19, 10.57, 39.04], [-0.99, 2.08, 39.04], [0.08, 1.32, 37.09], [-4.26, 11.33, 37.09], [-3.2, 10.56, 35.16], [-0.95, 2.03, 35.14], [0.1, 1.28, 33.17], [-4.25, 11.28, 33.17], [-3.14, 10.29, 31.37], [-0.87, 2.01, 31.19], [-3.97, 4.18, 48.34], [0.24, 8.15, 48.96], [1.17, 7.49, 46.88], [-5.35, 5.16, 46.77], [-4.27, 4.4, 44.83], [0.12, 8.23, 44.88], [1.17, 7.49, 42.92], [-5.36, 5.16, 42.92], [-4.28, 4.4, 40.98], [0.1, 8.25, 40.98], [1.17, 7.49, 39.04], [-5.36, 5.16, 39.04], [-4.28, 4.4, 37.09], [0.1, 8.25, 37.09], [1.2, 7.53, 35.18], [-5.37, 5.19, 35.13], [-4.33, 4.43, 33.17], [0.12, 8.27, 33.25], [1.22, 7.61, 31.32], [-5.43, 5.34, 31.18]], "relaxed_positions_A": [[-4.36, 6.14, 7.41], [-2.18, 10.78, 7.47], [-4.36, 9.21, 7.04], [-2.18, 9.27, 9.36], [-4.36, 7.67, 9.41], [-6.54, 6.2, 9.51], [-4.36, 6.15, 11.64], [-2.18, 10.79, 11.64], [-4.36, 9.24, 11.59], [-2.18, 9.25, 13.79], [-4.36, 7.71, 13.79], [-2.18, 6.17, 13.79], [-4.36, 12.33, 15.97], [-6.54, 4.63, 15.97], [-4.36, 9.25, 15.97], [-2.18, 9.25, 18.15], [-4.36, 7.71, 18.15], [-2.18, 6.17, 18.15], [-4.36, 6.17, 20.33], [-2.18, 10.79, 20.33], [-4.36, 9.25, 20.33], [-2.18, 9.25, 22.51], [-4.36, 7.71, 22.51], [-2.18, 6.17, 22.51], [-4.4, 6.18, 24.71], [-6.54, 4.66, 24.74], [-4.31, 9.26, 24.68], [-2.19, 9.27, 27.0], [-4.33, 7.75, 26.88], [-2.18, 6.19, 26.78], [-3.94, 6.26, 29.28], [-6.66, 4.73, 29.27], [-4.64, 9.28, 29.05], [-4.36, 12.3, 7.41], [2.18, 4.61, 7.47], [-0.0, 3.04, 7.04], [2.18, 3.11, 9.36], [-0.0, 1.5, 9.41], [2.18, 6.2, 9.51], [-4.36, 12.32, 11.64], [2.18, 4.62, 11.64], [-0.0, 3.07, 11.59], [-6.54, 9.25, 13.79], [0.0, 1.54, 13.79], [-6.54, 6.17, 13.79], [0.0, 6.17, 15.97], [2.18, 4.63, 15.97], [0.0, 3.08, 15.97], [-6.54, 9.25, 18.15], [0.0, 1.54, 18.15], [-6.54, 6.17, 18.15], [0.0, 0.0, 20.33], [2.18, 4.63, 20.33], [0.0, 3.08, 20.33], [-6.54, 9.25, 22.51], [0.0, 1.54, 22.51], [-6.54, 6.17, 22.51], [-8.69, 6.16, 24.72], [2.19, 4.61, 24.67], [-0.02, 3.08, 24.66], [-6.52, 9.22, 26.73], [-0.0, 1.47, 26.86], [-6.49, 6.16, 27.06], [-0.15, 0.02, 29.18], [2.05, 4.75, 29.02], [0.02, 3.18, 28.74], [-0.0, 6.14, 7.41], [-2.18, 4.61, 7.47], [-0.0, 9.21, 7.04], [-2.18, 3.11, 9.36], [-0.0, 7.67, 9.41], [-2.18, 6.2, 9.51], [0.0, 6.15, 11.64], [-2.18, 4.62, 11.64], [-0.0, 9.24, 11.59], [-2.18, 3.08, 13.79], [0.0, 7.71, 13.79], [2.18, 6.17, 13.79], [-4.36, 6.17, 15.97], [-2.18, 4.63, 15.97], [0.0, 9.25, 15.97], [-2.18, 3.08, 18.15], [0.0, 7.71, 18.15], [2.18, 6.17, 18.15], [0.0, 6.17, 20.33], [-2.18, 4.63, 20.33], [0.0, 9.25, 20.33], [-2.18, 3.08, 22.51], [0.0, 7.71, 22.51], [2.18, 6.17, 22.51], [0.0, 6.18, 24.66], [-2.19, 4.62, 24.65], [-0.05, 9.27, 24.68], [-2.24, 3.07, 26.79], [-0.03, 7.75, 26.86], [2.15, 6.17, 26.85], [-0.09, 6.23, 29.03], [-2.11, 4.7, 28.92], [-4.27, 3.12, 29.11], [2.61, 4.2, 48.38], [-6.26, 8.17, 49.0], [-5.33, 7.51, 46.91], [1.23, 5.18, 46.8], [2.32, 4.41, 44.86], [-6.38, 8.25, 44.91], [-5.33, 7.51, 42.95], [1.23, 5.18, 42.95], [2.3, 4.42, 41.01], [-6.41, 8.27, 41.01], [-5.33, 7.51, 39.07], [1.23, 5.18, 39.07], [2.3, 4.42, 37.12], [-6.41, 8.27, 37.12], [-5.33, 7.53, 35.18], [1.2, 5.23, 35.18], [2.21, 4.59, 33.17], [-6.44, 8.42, 33.28], [-5.14, 7.7, 31.56], [1.27, 5.23, 31.07], [-1.75, 7.29, 48.38], [-1.9, 5.08, 49.0], [-0.97, 4.43, 46.91], [-3.13, 8.27, 46.8], [-2.04, 7.5, 44.86], [-2.02, 5.17, 44.91], [-0.97, 4.42, 42.95], [-3.13, 8.27, 42.95], [-2.06, 7.51, 41.01], [-2.04, 5.18, 41.01], [-0.97, 4.42, 39.07], [-3.13, 8.27, 39.07], [-2.06, 7.51, 37.12], [-2.04, 5.18, 37.12], [-0.97, 4.35, 35.2], [-3.12, 8.25, 35.19], [-1.95, 7.34, 33.37], [-2.06, 5.04, 33.28], [-1.23, 4.52, 31.14], [-2.83, 7.92, 31.36], [0.43, 1.12, 48.38], [-4.08, 11.25, 49.0], [-3.15, 10.59, 46.91], [-0.95, 2.1, 46.8], [0.14, 1.33, 44.86], [-4.2, 11.33, 44.91], [-3.15, 10.59, 42.95], [-0.95, 2.1, 42.95], [0.12, 1.34, 41.01], [-4.22, 11.35, 41.01], [-3.15, 10.59, 39.07], [-0.95, 2.1, 39.07], [0.12, 1.34, 37.12], [-4.22, 11.35, 37.12], [-3.16, 10.57, 35.18], [-0.9, 2.04, 35.15], [0.17, 1.28, 33.17], [-4.23, 11.28, 33.2], [-3.11, 10.28, 31.39], [-0.84, 1.96, 31.16], [-3.93, 4.2, 48.38], [0.28, 8.17, 49.0], [1.21, 7.51, 46.91], [-5.31, 5.18, 46.8], [-4.23, 4.41, 44.86], [0.16, 8.25, 44.91], [1.21, 7.51, 42.95], [-5.32, 5.18, 42.95], [-4.24, 4.42, 41.01], [0.14, 8.27, 41.01], [1.21, 7.51, 39.07], [-5.32, 5.18, 39.07], [-4.24, 4.42, 37.12], [0.14, 8.27, 37.12], [1.24, 7.55, 35.2], [-5.34, 5.2, 35.15], [-4.33, 4.47, 33.15], [0.17, 8.3, 33.27], [1.23, 7.61, 31.31], [-5.46, 5.41, 31.19]], "largest_force_eV_per_A": 0.046}, "notes_on_the_results": {"warnings": ["Alone, the slab of ZrCoBi has states deep in its gap, as a face that isn't fully reconstructed does. Its bare levels, the dipole and the work may therefore be far from a real surface's, and so may the line-up where the crystals hardly bond."]}, "run_times": ["structure search with the learned potential PET-MAD and D3 (179 atoms): 204 s on 16 vCPUs (Intel Xeon).", "r²SCAN+rVV10 potentials and edges of a bulk crystal in our DFT code, 2 runs (2 to 3 atoms): 3 to 6 s each on 16 vCPUs (AMD EPYC).", "HSE06 band edges of a bulk crystal in our DFT code, 2 runs (2 to 3 atoms): 8 to 12 s each on 16 vCPUs (Intel Xeon).", "r²SCAN+rVV10 relaxation of a slab in our DFT code, 3 runs (80 to 179 atoms): 68 to 582 s each on 16 vCPUs (AMD EPYC).", "r²SCAN+rVV10 single point of a slab in our DFT code, 3 runs (80 to 179 atoms): 29 to 459 s each on 16 vCPUs (AMD EPYC)."]}